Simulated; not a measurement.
{"series": "Adsorption of SiMe3Cl on bixbyite In₂O₃(111)", "what_changes": "how the surface is ended", "about": "These values are gathered from the members' own records, and the series may have further members that aren't given here. A pair of members is compared in the methods that have both. The methods disagree on it if two put it in opposite orders, each by more than any stated margin, and it's otherwise too close to tell if one is within that margin. Signs are counted likewise. A percentage is null where the mean size is within the margin. Agreement between methods doesn't show that they're right.", "quantities": [{"quantity": "adsorption energy, in eV", "methods_and_checks": ["Plane-wave PAW DFT, with one adsorbate in a periodic slab's cell. A learned potential proposed the poses, r²SCAN+rVV10 relaxed the best, and the other functionals took its lowest structure, which they relaxed again on metals and left as it was elsewhere, so another form may be lower in them. Each value is for the lowest structure found in which the adsorbate stays whole, counted from the clean slab and the free adsorbate, and is negative for binding. A member that reacted in every start, or in effect in its lowest structure, is missing. Reactions weren't searched for and no barrier was calculated, so a member with no remark on a lower product may be only metastable too. Members can also differ in their cell, as each one's coverage shows, and unlike surfaces in their slab's thickness and in how fully they're ended."], "members": [{"member": "bare bixbyite In₂O₃(111)", "note": "0.6 per nm²; Cl partly bonded to the surface's In at 2.94 Å; the search also met a lower product of a reaction, at -2.99 eV in r²SCAN+rVV10; its class is unchecked against measurements", "r²SCAN+rVV10": -1.0, "rev-vdW-DF2": -0.84, "RPBE-D3": -0.83, "HSE06-D3": -1.06, "ωB97M-V": -1.04}, {"member": "fluorinated bixbyite In₂O₃(111), with 3.4 bridging F per nm²", "note": "0.6 per nm²; Cl bonded to the surface's In at 2.80 Å; the search also met a lower product of a reaction, at -1.99 eV in r²SCAN+rVV10; its class is unchecked against measurements", "r²SCAN+rVV10": -0.93, "rev-vdW-DF2": -0.78, "RPBE-D3": -0.77, "HSE06-D3": -1.01, "ωB97M-V": -0.95}, {"member": "fluorinated bixbyite In₂O₃(111), with 10.1 F per nm²", "note": "0.6 per nm²; Cl bonded to the surface's In at 2.68 Å; the search also met a lower product of a reaction, at -1.86 eV in r²SCAN+rVV10; its class is unchecked against measurements", "r²SCAN+rVV10": -0.92, "rev-vdW-DF2": -0.75, "RPBE-D3": -0.65, "HSE06-D3": -0.93, "ωB97M-V": -0.93}, {"member": "hydroxylated bixbyite In₂O₃(111), with 3.4 bridging OH per nm²", "note": "0.6 per nm²; Cl partly bonded to the surface's In at 2.98 Å; the search also met a lower product of a reaction, at -1.96 eV in r²SCAN+rVV10; its class is unchecked against measurements", "r²SCAN+rVV10": -0.68, "rev-vdW-DF2": -0.53, "RPBE-D3": -0.58, "HSE06-D3": -0.76, "ωB97M-V": -0.7}], "agreement": {"margin": 0.05, "all methods": {"on_each_member's_sign": {"agree": 4, "disagree": 0}, "on_each_pair's_order": {"agree": 4, "disagree": 0, "too_close_to_tell": 2}}, "rev-vdW-DF2 against r²SCAN+rVV10": {"on_each_member's_sign": {"agree": 4, "disagree": 0}, "on_each_pair's_order": {"agree": 5, "disagree": 0, "too_close_to_tell": 1}, "mean_difference": 0.158, "mean_absolute_difference_as_percent_of_the_mean_size": 17.8, "mean_absolute_difference_in_changes_between_members_as_percent_of_their_mean_size": 7.2}, "RPBE-D3 against r²SCAN+rVV10": {"on_each_member's_sign": {"agree": 4, "disagree": 0}, "on_each_pair's_order": {"agree": 5, "disagree": 0, "too_close_to_tell": 1}, "mean_difference": 0.175, "mean_absolute_difference_as_percent_of_the_mean_size": 19.8, "mean_absolute_difference_in_changes_between_members_as_percent_of_their_mean_size": 53.6}, "HSE06-D3 against r²SCAN+rVV10": {"on_each_member's_sign": {"agree": 4, "disagree": 0}, "on_each_pair's_order": {"agree": 4, "disagree": 0, "too_close_to_tell": 2}, "mean_difference": -0.0575, "mean_absolute_difference_as_percent_of_the_mean_size": 6.5, "mean_absolute_difference_in_changes_between_members_as_percent_of_their_mean_size": 23.7}, "ωB97M-V against r²SCAN+rVV10": {"on_each_member's_sign": {"agree": 4, "disagree": 0}, "on_each_pair's_order": {"agree": 5, "disagree": 0, "too_close_to_tell": 1}, "mean_difference": -0.0225, "mean_absolute_difference_as_percent_of_the_mean_size": 2.5, "mean_absolute_difference_in_changes_between_members_as_percent_of_their_mean_size": 9.3}}}]}